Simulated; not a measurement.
{"reaction": "BCl3 + SiH4 → BHCl2 + SiH3Cl", "what": "Exchange of ligands in the gas: Cl on B changes places with H on the Si of SiH4.", "about": "One reaction of two uncharged molecules in the gas. The first is a precursor for atomic layer or chemical vapour deposition, a fragment of one or the product of its earlier exchanges, and the other a co-reactant, etchant, by-product or radical that it may meet. Such reactions run where doses overlap, and are only analogues of those on a surface. The reaction was listed by rule, so the same pair may react faster in another way, and its molecules may never have been made. Each is taken as a monomer, though some, such as BH3 and many of Al's, dimerise. Formulas show which atoms are joined, and no multiple bonds.", "method": {"program": "PySCF 2.15.1, in Gaussian basis sets with density fitting. Elements beyond Kr have scalar-relativistic core potentials, and lighter ones no relativity.", "search": "The learned potential OrbMol-v2 searched each molecule's shapes, conformers and spins. It sought the path from random guesses with the bonds half made, and by drawing the free molecules together, and followed each saddle down on both sides. Isomers of one complex are taken to interconvert freely.", "structures": "The lowest few forms of each molecule and the lowest path's saddles were relaxed in ωB97X-D3(BJ), in def2-TZVP with def2-SVP on C and H. So were that path's intermediates, and the reactants' complex and the deepest one where the potential binds them by over 34 kJ/mol, in one whole spin. That functional also gave the harmonic vibrations (by finite differences), the dipoles, the Mayer bond orders and the Hirshfeld charges, whose free atoms are spherical, spin-restricted Hartree–Fock ones.", "energies": "Single points on those structures in def2-TZVPD, with no counterpoise correction. ωB97M-V is the main method, and each molecule has the spin that is lowest in it. Open shells are unrestricted, and so is a singlet saddle, pair's complex or molecule with a partly filled d shell, where ωB97X-D3(BJ) finds that lower. Those states were tested for stability only in that functional, from which the others start. The d⁰ molecules of Cr, Ru and Os were tested too, unless a doubt says otherwise, but are taken as open shells only where all four functionals prefer that by 8 kJ/mol or more, since exact exchange favours it. Other singlet molecules are restricted and untested. r²SCAN has no exact exchange, and usually puts barriers too low. Spin–orbit coupling is left out, but for the levels of free O, OH and halogen atoms, which are from separate first-order PBE0 runs in our DFT code.", "CCSD(T)": "On restricted Hartree–Fock orbitals with a frozen core, in def2-TZVPP, plus MP2's change on going to def2-QZVPP. It isn't extrapolated to a complete basis. Transition metals' outer s and p shells, and the d shells of Ga to Br and In to I, are correlated in these valence bases with no counterpoise correction, which overbinds their saddles and complexes (by up to 26 kJ/mol, or 39%, in a few tests in MP2).", "thermal_terms": "Ideal gases at 1 bar, of rigid rotors with unscaled harmonic vibrations, each in one conformer. The entropy of modes under about 100 cm⁻¹ is damped by Grimme's formula. All the methods share these terms.", "rates": "Transition-state theory from the free reactants over each saddle, with Eckart's tunnelling. That is in series with their meeting, as hard spheres 5 Å across, and with the products' parting, by detailed balance with such a meeting (or for a single product, with its falling apart at kT/h). They're forward rates, in the limit of high pressure, with any complex in a steady state. An error of 10 kJ/mol changes one eightfold at 300 °C. The shared entropies' error can be tenfold too, and isn't in the spread."}, "known_errors": ["Against measurements on small molecules, ωB97M-V missed three of our five marks. Its reaction enthalpies are off by 7 kJ/mol on average (8%) in 27 cases with no transition metal, which passed, and by 20 (24%) in 14 with one, which missed. Its 16 rates of abstraction are off threefold on average, which passed. Its 12 other rates are off twentyfold, and their changes between like cases by 106%, which missed. The worst are its only two of transition metals: Ti(NMe2)4 with NH3 is ten million times too slow, for no known reason, and Fe(CO)4 with H2, which changes spin, 20,000 times too fast. Its 20 activation energies are off by 7 kJ/mol (42%), which missed. In that order CCSD(T), which lacks that Ti case, is off by 6%, 16%, elevenfold, eightfold and 21%. Four more cases have no calculated rate. Nearly all the rates are of silanes and germanes, and none is of Mo, W, Ru, Rh or Ir, nor of an exchange between centres, a silylation, an addition to an oxo or a transfer of O.", "In 47 random cases with a rate, most of them small, a separate search from other random starts gave one over ten times higher in 1 (2%), by 300,000 times, and over ten times lower in 2.", "DFT refines only the potential's lowest saddle for a stage, unless that fails. "], "molecules": {"BCl3": {"spin": "singlet", "reacting_bonds": ["B–Cl 1.74 Å, order 1.33"], "charges_e": ["B +0.16"], "dipole_D": 0.0, "symmetry_number": 6}, "SiH4": {"spin": "singlet", "reacting_bonds": ["Si–H 1.48 Å, order 0.96"], "charges_e": ["Si +0.29"], "dipole_D": 0.0, "symmetry_number": 12}, "BHCl2": {"spin": "singlet", "reacting_bonds": ["B–H 1.19 Å, order 0.98"], "charges_e": ["B +0.16"], "dipole_D": 0.52, "symmetry_number": 2}, "SiH3Cl": {"spin": "singlet", "reacting_bonds": ["Si–Cl 2.05 Å, order 1.13"], "charges_e": ["Si +0.34"], "dipole_D": 1.34, "symmetry_number": 3}}, "reaction_enthalpy_at_298_K_kJ_mol": {"ωB97M-V": -13.2, "PW6B95-D3(BJ)": -13.0, "PBE0-D3(BJ)": -10.8, "r²SCAN-D4": -9.8, "CCSD(T)": -14.1, "range": "4.3 kJ/mol, 35% of their mean size", "signs": "agree"}, "of_which_zero_point_kJ_mol": 5.9, "reaction_entropy_at_298_K_J_mol_K": 24.5, "ωB97M-V_reaction_free_energy_at_1_bar_kJ_mol": {"100 °C": -22.3, "200 °C": -24.7, "300 °C": -27.0, "400 °C": -29.2}, "paths": [{"whole_spin": "singlet", "tries": 192, "path": "The lowest found. A lower one may exist.", "stages": [{"saddle_between": "the reactants' complex and the products' complex, by descents in DFT", "imaginary_mode_cm-1": "282i", "enthalpy_over_the_free_reactants_at_298_K_kJ_mol": {"ωB97M-V": 96.8, "PW6B95-D3(BJ)": 90.7, "PBE0-D3(BJ)": 84.5, "r²SCAN-D4": 92.5, "CCSD(T)": 104.1, "range": "19.6 kJ/mol, 21% of their mean size", "signs": "agree"}, "of_which_zero_point_kJ_mol": 11.3, "entropy_at_298_K_J_mol_K": -134.4, "parting": ["B–Cl 1.92 Å, order 0.85", "Si–H 1.76 Å, order 0.38"], "forming": ["B–H 1.27 Å, order 0.57", "Si–Cl 2.40 Å, order 0.54"], "other_bonds_between_the_two": ["B–Si 2.45 Å, order 0.19"], "charge_on_the_first_reactants_atoms_e": -0.16, "structure_Å": "Cl 0.00 0.00 0.00; B 0.29 -1.60 -0.73; Cl 0.99 -2.90 0.31; Cl -1.26 -2.27 -1.65; Si 0.77 -2.69 -2.88; H 2.22 -2.88 -2.66; H 0.48 -1.72 -3.95; H 1.07 -1.41 -1.71; H 0.22 -4.04 -3.12"}]}], "rates": {"°C": [100, 200, 300, 400], "log10_rate_constant_cm3_per_molecule_and_s": {"ωB97M-V": [-27.0, -24.0, -22.0, -20.6], "PW6B95-D3(BJ)": [-26.1, -23.3, -21.4, -20.1], "PBE0-D3(BJ)": [-25.3, -22.6, -20.9, -19.6], "r²SCAN-D4": [-26.4, -23.5, -21.6, -20.2], "CCSD(T)": [-28.0, -24.8, -22.7, -21.1], "range": [2.7, 2.2, 1.8, 1.5]}, "ωB97M-V_log10_chance_per_collision": [-17.6, -14.7, -12.7, -11.4], "ωB97M-V_limited_at_300_°C_by": "a saddle", "ωB97M-V_tunnelling_factor_at_the_highest_saddle": [1.1, 1.0, 1.0, 1.0]}, "run_times": ["search over shapes, conformers and spins, with the learned potential OrbMol-v2, 4 runs (4 to 5 atoms): 9 to 13 s each on 4 vCPUs (AMD EPYC, Intel Xeon).", "ωB97X-D3(BJ) relaxations and vibrations, and single points in four functionals, in PySCF, 4 runs (4 to 5 atoms): 24 to 66 s each on 4 vCPUs (AMD EPYC).", "search for a reaction's path, with the learned potential OrbMol-v2, 2 runs (9 atoms): 226 to 262 s each on 16 vCPUs (AMD EPYC).", "ωB97X-D3(BJ) saddle search and vibrations, and single points in four functionals, in PySCF (9 atoms): 709 s on 8 vCPUs (Intel Xeon).", "CCSD(T) in a triple-zeta basis, and MP2 in that and a quadruple-zeta one, in PySCF (9 atoms): 433 s on 8 vCPUs (AMD EPYC).", "CCSD(T) in a triple-zeta basis, and MP2 in that and a quadruple-zeta one, in PySCF, 4 runs (4 to 5 atoms): 24 to 63 s each on 4 vCPUs (AMD EPYC)."]}